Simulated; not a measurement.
{"series": "Selective deposition: each precursor on a layer of SiMe₂(nBu)(NMe₂) [butyl(dimethylamino)dimethylsilane] on bare W(110)", "what_changes": "the precursor", "about": "These values are gathered from the members' own records, and the series may have further members that aren't given here. A pair of members is compared in the methods that have both. The methods disagree on it if two put it in opposite orders, each by more than any stated margin, and it's otherwise too close to tell if one is within that margin. Signs are counted likewise. A percentage is null where the mean size is within the margin. Agreement between methods doesn't show that they're right.", "quantities": [{"quantity": "the whole precursor's adsorption energy on the full layer, in eV", "methods_and_checks": ["Plane-wave PAW DFT on slabs in the DFT code. Learned potentials proposed the structures, r²SCAN+rVV10 converged them, and any other method is a single point on those. Energies have no zero-point terms. Each member has the fastest of its searched reactions, by transition-state theory at 250 °C and 10 Pa, so the sort can change along the series. A product can fall back until its by-product leaves, or until a further step uses it up, which is assumed to take a second. An H atom that splits off an arriving molecule on a metal is assumed not to return. The layer is one packing in a small periodic cell, on an ideal slab, and a missing molecule repeats in every cell. A real layer has a range of gaps, and boundaries and dirt, and can spread aside to make room. A co-reactant can also change it, as by hydrolysing a silane's remaining ligands. So these numbers don't say whether a real film grows. No barrier in a layer has been checked against a measurement. Forty cases on layers were searched again, from another seed and with twice the effort. In r²SCAN+rVV10, 76 bound states moved by 0.06 eV on average (5% of the binding), and three were lower by 0.2 to 0.9 eV. 126 reactions' tops moved by 0.15 eV (13% of their mean distance from the gas's level): 12 were lower by 0.2 to 1.3 eV, and 14 higher by 0.2 to 1.0. So the fastest rate at 250 °C moved over a hundredfold on 17 of 75 faces. Both searches share their potentials and their rules for sites, and can miss the same path. These are calculated steps on ideal slabs, and no forecast of whether or where a film grows, even where the methods agree. A rule that we built on such steps called 22 of 50 published cases of selective deposition rightly (44%), where always saying “no selectivity” gets 25."], "members": [{"member": "Hf(NMe₂)₄ [tetrakis(dimethylamido)hafnium]", "r²SCAN+rVV10": -0.92, "rev-vdW-DF2": -0.81, "optB88-vdW": -1.21}, {"member": "HfCl₄ [hafnium tetrachloride]", "r²SCAN+rVV10": -0.54, "rev-vdW-DF2": -0.48, "optB88-vdW": -0.7}, {"member": "HfCp(NMe₂)₃ [(cyclopentadienyl)tris(dimethylamido)hafnium]", "r²SCAN+rVV10": -0.99, "rev-vdW-DF2": -0.83, "optB88-vdW": -1.23}, {"member": "Mo(CO)₆ [hexacarbonylmolybdenum]", "note": "It binds more strongly beyond a barrier to its entry.", "r²SCAN+rVV10": -0.57, "rev-vdW-DF2": -0.48, "optB88-vdW": -0.73}, {"member": "MoCl₅ [molybdenum pentachloride]", "r²SCAN+rVV10": -5.84, "rev-vdW-DF2": -5.28, "optB88-vdW": -5.31}], "agreement": {"margin": 0.1, "all methods": {"on_each_member's_sign": {"agree": 5, "disagree": 0}, "on_each_pair's_order": {"agree": 8, "disagree": 0, "too_close_to_tell": 2}}, "rev-vdW-DF2 against r²SCAN+rVV10": {"on_each_member's_sign": {"agree": 5, "disagree": 0}, "on_each_pair's_order": {"agree": 8, "disagree": 0, "too_close_to_tell": 2}, "mean_difference": 0.196, "mean_absolute_difference_as_percent_of_the_mean_size": 11.1, "mean_absolute_difference_in_changes_between_members_as_percent_of_their_mean_size": 9.7}, "optB88-vdW against r²SCAN+rVV10": {"on_each_member's_sign": {"agree": 5, "disagree": 0}, "on_each_pair's_order": {"agree": 8, "disagree": 0, "too_close_to_tell": 2}, "mean_difference": -0.064, "mean_absolute_difference_as_percent_of_the_mean_size": 15.6, "mean_absolute_difference_in_changes_between_members_as_percent_of_their_mean_size": 15.6}}}, {"quantity": "the energy of the fastest reaction's top on the full layer, from the reactants, in eV", "methods_and_checks": ["Plane-wave PAW DFT on slabs in the DFT code. Learned potentials proposed the structures, r²SCAN+rVV10 converged them, and any other method is a single point on those. Energies have no zero-point terms. Each member has the fastest of its searched reactions, by transition-state theory at 250 °C and 10 Pa, so the sort can change along the series. A product can fall back until its by-product leaves, or until a further step uses it up, which is assumed to take a second. An H atom that splits off an arriving molecule on a metal is assumed not to return. The layer is one packing in a small periodic cell, on an ideal slab, and a missing molecule repeats in every cell. A real layer has a range of gaps, and boundaries and dirt, and can spread aside to make room. A co-reactant can also change it, as by hydrolysing a silane's remaining ligands. So these numbers don't say whether a real film grows. No barrier in a layer has been checked against a measurement. Forty cases on layers were searched again, from another seed and with twice the effort. In r²SCAN+rVV10, 76 bound states moved by 0.06 eV on average (5% of the binding), and three were lower by 0.2 to 0.9 eV. 126 reactions' tops moved by 0.15 eV (13% of their mean distance from the gas's level): 12 were lower by 0.2 to 1.3 eV, and 14 higher by 0.2 to 1.0. So the fastest rate at 250 °C moved over a hundredfold on 17 of 75 faces. Both searches share their potentials and their rules for sites, and can miss the same path. These are calculated steps on ideal slabs, and no forecast of whether or where a film grows, even where the methods agree. A rule that we built on such steps called 22 of 50 published cases of selective deposition rightly (44%), where always saying “no selectivity” gets 25."], "members": [{"member": "Hf(NMe₂)₄ [tetrakis(dimethylamido)hafnium]", "note": "Hf(NMe₂)₄ → C₈H₂₃HfN₄* + H*, by C–H scission. Somewhere on its path inhibitors have moved across the face, with no barrier calculated for that.", "r²SCAN+rVV10": 0.58, "rev-vdW-DF2": 0.8, "optB88-vdW": 0.42}, {"member": "HfCl₄ [hafnium tetrachloride]", "note": "HfCl₄ → HfCl₃* + Cl*. Its top is a constrained structure, and no saddle. Somewhere on its path inhibitors have moved across the face, with no barrier calculated for that.", "r²SCAN+rVV10": -0.72, "rev-vdW-DF2": -0.51, "optB88-vdW": -0.74}, {"member": "HfCp(NMe₂)₃ [(cyclopentadienyl)tris(dimethylamido)hafnium]", "note": "HfCp(NMe₂)₃ → C₁₁H₂₂HfN₃* + H*, by C–H scission. Its product has a HfC₁₁H₂₂N₃ with no bond to the face or the layer. Whether that would stay wasn't calculated.", "r²SCAN+rVV10": 0.65, "rev-vdW-DF2": 0.86, "optB88-vdW": 0.54}, {"member": "Mo(CO)₆ [hexacarbonylmolybdenum]", "note": "Mo(CO)₆ → Mo(CO)₆*, between the inhibitors. Its top is a constrained structure, and no saddle. Somewhere on its path inhibitors have moved across the face, with no barrier calculated for that.", "r²SCAN+rVV10": 1.06, "rev-vdW-DF2": 1.43, "optB88-vdW": 1.23}, {"member": "MoCl₅ [molybdenum pentachloride]", "note": "No further reaction was searched, since in the learned potential the precursor reacts freely with the face itself. The products of scission of its Mo–Cl bond didn't keep their bonds as DFT relaxed them."}], "agreement": {"margin": 0.1, "all methods": {"on_each_member's_sign": {"agree": 4, "disagree": 0}, "on_each_pair's_order": {"agree": 5, "disagree": 0, "too_close_to_tell": 1}}, "rev-vdW-DF2 against r²SCAN+rVV10": {"on_each_member's_sign": {"agree": 4, "disagree": 0}, "on_each_pair's_order": {"agree": 5, "disagree": 0, "too_close_to_tell": 1}, "mean_difference": 0.252, "mean_absolute_difference_as_percent_of_the_mean_size": 33.6, "mean_absolute_difference_in_changes_between_members_as_percent_of_their_mean_size": 9.1}, "optB88-vdW against r²SCAN+rVV10": {"on_each_member's_sign": {"agree": 4, "disagree": 0}, "on_each_pair's_order": {"agree": 5, "disagree": 0, "too_close_to_tell": 1}, "mean_difference": -0.03, "mean_absolute_difference_as_percent_of_the_mean_size": 15.3, "mean_absolute_difference_in_changes_between_members_as_percent_of_their_mean_size": 20.0}}}, {"quantity": "the whole precursor's adsorption energy on the layer with one molecule missing, in eV", "methods_and_checks": ["Plane-wave PAW DFT on slabs in the DFT code. Learned potentials proposed the structures, r²SCAN+rVV10 converged them, and any other method is a single point on those. Energies have no zero-point terms. Each member has the fastest of its searched reactions, by transition-state theory at 250 °C and 10 Pa, so the sort can change along the series. A product can fall back until its by-product leaves, or until a further step uses it up, which is assumed to take a second. An H atom that splits off an arriving molecule on a metal is assumed not to return. The layer is one packing in a small periodic cell, on an ideal slab, and a missing molecule repeats in every cell. A real layer has a range of gaps, and boundaries and dirt, and can spread aside to make room. A co-reactant can also change it, as by hydrolysing a silane's remaining ligands. So these numbers don't say whether a real film grows. No barrier in a layer has been checked against a measurement. Forty cases on layers were searched again, from another seed and with twice the effort. In r²SCAN+rVV10, 76 bound states moved by 0.06 eV on average (5% of the binding), and three were lower by 0.2 to 0.9 eV. 126 reactions' tops moved by 0.15 eV (13% of their mean distance from the gas's level): 12 were lower by 0.2 to 1.3 eV, and 14 higher by 0.2 to 1.0. So the fastest rate at 250 °C moved over a hundredfold on 17 of 75 faces. Both searches share their potentials and their rules for sites, and can miss the same path. These are calculated steps on ideal slabs, and no forecast of whether or where a film grows, even where the methods agree. A rule that we built on such steps called 22 of 50 published cases of selective deposition rightly (44%), where always saying “no selectivity” gets 25."], "members": [{"member": "Hf(NMe₂)₄ [tetrakis(dimethylamido)hafnium]", "r²SCAN+rVV10": -0.87, "rev-vdW-DF2": -0.72, "optB88-vdW": -1.04}, {"member": "HfCl₄ [hafnium tetrachloride]", "note": "It binds more strongly beyond a barrier to its entry.", "r²SCAN+rVV10": -0.59, "rev-vdW-DF2": -0.51, "optB88-vdW": -0.71}, {"member": "HfCp(NMe₂)₃ [(cyclopentadienyl)tris(dimethylamido)hafnium]", "note": "It binds more strongly beyond a barrier to its entry.", "r²SCAN+rVV10": -0.98, "rev-vdW-DF2": -0.82, "optB88-vdW": -1.17}, {"member": "Mo(CO)₆ [hexacarbonylmolybdenum]", "r²SCAN+rVV10": -0.6, "rev-vdW-DF2": -0.49, "optB88-vdW": -0.75}, {"member": "MoCl₅ [molybdenum pentachloride]", "r²SCAN+rVV10": -6.71, "rev-vdW-DF2": -6.2, "optB88-vdW": -6.21}], "agreement": {"margin": 0.1, "all methods": {"on_each_member's_sign": {"agree": 5, "disagree": 0}, "on_each_pair's_order": {"agree": 8, "disagree": 0, "too_close_to_tell": 2}}, "rev-vdW-DF2 against r²SCAN+rVV10": {"on_each_member's_sign": {"agree": 5, "disagree": 0}, "on_each_pair's_order": {"agree": 8, "disagree": 0, "too_close_to_tell": 2}, "mean_difference": 0.202, "mean_absolute_difference_as_percent_of_the_mean_size": 10.4, "mean_absolute_difference_in_changes_between_members_as_percent_of_their_mean_size": 7.2}, "optB88-vdW against r²SCAN+rVV10": {"on_each_member's_sign": {"agree": 5, "disagree": 0}, "on_each_pair's_order": {"agree": 9, "disagree": 0, "too_close_to_tell": 1}, "mean_difference": -0.026, "mean_absolute_difference_as_percent_of_the_mean_size": 11.6, "mean_absolute_difference_in_changes_between_members_as_percent_of_their_mean_size": 11.3}}}, {"quantity": "the energy of the fastest reaction's top on the layer with one molecule missing, from the reactants, in eV", "methods_and_checks": ["Plane-wave PAW DFT on slabs in the DFT code. Learned potentials proposed the structures, r²SCAN+rVV10 converged them, and any other method is a single point on those. Energies have no zero-point terms. Each member has the fastest of its searched reactions, by transition-state theory at 250 °C and 10 Pa, so the sort can change along the series. A product can fall back until its by-product leaves, or until a further step uses it up, which is assumed to take a second. An H atom that splits off an arriving molecule on a metal is assumed not to return. The layer is one packing in a small periodic cell, on an ideal slab, and a missing molecule repeats in every cell. A real layer has a range of gaps, and boundaries and dirt, and can spread aside to make room. A co-reactant can also change it, as by hydrolysing a silane's remaining ligands. So these numbers don't say whether a real film grows. No barrier in a layer has been checked against a measurement. Forty cases on layers were searched again, from another seed and with twice the effort. In r²SCAN+rVV10, 76 bound states moved by 0.06 eV on average (5% of the binding), and three were lower by 0.2 to 0.9 eV. 126 reactions' tops moved by 0.15 eV (13% of their mean distance from the gas's level): 12 were lower by 0.2 to 1.3 eV, and 14 higher by 0.2 to 1.0. So the fastest rate at 250 °C moved over a hundredfold on 17 of 75 faces. Both searches share their potentials and their rules for sites, and can miss the same path. These are calculated steps on ideal slabs, and no forecast of whether or where a film grows, even where the methods agree. A rule that we built on such steps called 22 of 50 published cases of selective deposition rightly (44%), where always saying “no selectivity” gets 25."], "members": [{"member": "Hf(NMe₂)₄ [tetrakis(dimethylamido)hafnium]", "note": "Hf(NMe₂)₄ → C₈H₂₃HfN₄* + H*, by C–H scission, where the product has changes beyond this equation (1 more C–H bond parted). Somewhere on its path other bonds changed too, or an inhibitor was pushed up.", "r²SCAN+rVV10": -0.17, "rev-vdW-DF2": 0.1, "optB88-vdW": -0.13}, {"member": "HfCl₄ [hafnium tetrachloride]", "note": "HfCl₄ → HfCl₄*, between the inhibitors. Its top is a constrained structure, and no saddle.", "r²SCAN+rVV10": -0.55, "rev-vdW-DF2": -0.38, "optB88-vdW": -0.59}, {"member": "HfCp(NMe₂)₃ [(cyclopentadienyl)tris(dimethylamido)hafnium]", "note": "HfCp(NMe₂)₃ → C₁₁H₂₂HfN₃* + H*, by C–H scission. Its top is a constrained structure, and no saddle.", "r²SCAN+rVV10": -0.65, "rev-vdW-DF2": -0.55, "optB88-vdW": -0.95}, {"member": "Mo(CO)₆ [hexacarbonylmolybdenum]", "note": "Mo(CO)₆ → Mo(CO)₅* + CO*. Its top is a constrained structure, and no saddle.", "r²SCAN+rVV10": -5.67, "rev-vdW-DF2": -4.81, "optB88-vdW": -4.52}, {"member": "MoCl₅ [molybdenum pentachloride]", "note": "MoCl₅ → MoCl₄* + Cl*, where the product has changes beyond this equation (2 more Cl parted from the Mo). Its top is a constrained structure, and no saddle. Somewhere on its path other bonds changed too, or an inhibitor was pushed up.", "r²SCAN+rVV10": -6.39, "rev-vdW-DF2": -5.83, "optB88-vdW": -5.8}], "agreement": {"margin": 0.1, "all methods": {"on_each_member's_sign": {"agree": 4, "disagree": 0, "too_close_to_tell": 1}, "on_each_pair's_order": {"agree": 9, "disagree": 0, "too_close_to_tell": 1}}, "rev-vdW-DF2 against r²SCAN+rVV10": {"on_each_member's_sign": {"agree": 4, "disagree": 0, "too_close_to_tell": 1}, "on_each_pair's_order": {"agree": 9, "disagree": 0, "too_close_to_tell": 1}, "mean_difference": 0.392, "mean_absolute_difference_as_percent_of_the_mean_size": 14.6, "mean_absolute_difference_in_changes_between_members_as_percent_of_their_mean_size": 10.9}, "optB88-vdW against r²SCAN+rVV10": {"on_each_member's_sign": {"agree": 5, "disagree": 0}, "on_each_pair's_order": {"agree": 9, "disagree": 0, "too_close_to_tell": 1}, "mean_difference": 0.288, "mean_absolute_difference_as_percent_of_the_mean_size": 15.8, "mean_absolute_difference_in_changes_between_members_as_percent_of_their_mean_size": 20.1}}}]}